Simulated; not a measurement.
{"series": "The size of Ag on a site of Hf in crystals with a gap, at the charge -3", "what_changes": "the host", "about": "These values are gathered from the members' own records, and the series may have further members that aren't given here. A pair of members is compared in the methods that have both. The methods disagree on it if two put it in opposite orders, each by more than any stated margin, and it's otherwise too close to tell if one is within that margin. Signs are counted likewise. A percentage is null where the mean size is within the margin. Agreement between methods doesn't show that they're right.", "quantities": [{"quantity": "the relaxation volume with the Fermi level tied to the valence band's edge, in Å³", "methods_and_checks": ["Plane-wave PAW DFT, from supercells' stresses, with each method on its own lattice. Against measurements, and as a share of their mean size, HSE06 missed the volumes of 12 dopants in Si, Ge, GaAs and diamond by 20% on average, the pressure shifts of 16 levels in Si, Ge, GaAs and InP by 19%, and the traceless dipoles of 6 defects in Si and diamond by 26%, with every clear sign right. Most of those levels' shifts are largely the band's own. No other host was checked, and so no oxide or nitride."], "members": [{"member": "monoclinic HfO2", "HSE06": 12.6, "DD-r²SCAN": 13.9, "r²SCAN": 13.5}, {"member": "polar Hf0.5Zr0.5O2 with its cations ordered", "HSE06": 13.3, "DD-r²SCAN": 13.0, "r²SCAN": 12.8}], "agreement": {"margin": 0.7, "all methods": {"on_each_member's_sign": {"agree": 2, "disagree": 0}, "on_each_pair's_order": {"agree": 0, "disagree": 0, "too_close_to_tell": 1}}, "DD-r²SCAN against HSE06": {"on_each_member's_sign": {"agree": 2, "disagree": 0}, "on_each_pair's_order": {"agree": 0, "disagree": 0, "too_close_to_tell": 1}, "mean_difference": 0.5, "mean_absolute_difference_as_percent_of_the_mean_size": 6.2, "mean_absolute_difference_in_changes_between_members_as_percent_of_their_mean_size": 228.6}, "r²SCAN against HSE06": {"on_each_member's_sign": {"agree": 2, "disagree": 0}, "on_each_pair's_order": {"agree": 0, "disagree": 0, "too_close_to_tell": 1}, "mean_difference": 0.2, "mean_absolute_difference_as_percent_of_the_mean_size": 5.4, "mean_absolute_difference_in_changes_between_members_as_percent_of_their_mean_size": 200.0}}}]}